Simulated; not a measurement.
{"film": "amorphous InGaZnO₄ (cooled at 270 K/ps)", "defect": "a doubly ionised oxygen vacancy", "series": "Oxygen vacancies in whole cells of amorphous In–Ga–Zn oxides, from film to film", "method": "Plane-wave PAW DFT in our DFT code, at the one k-point (¼, ¼, ¼) and at the film's own fixed lattice. r²SCAN found the structures, with the middle of a smooth cutoff at 330 eV in the searches and then at 540 eV. HSE06, DD-PBE0 and HISS are single points at those structures, at 510 eV. DD-PBE0 has 1/ε∞ = 0.279 of exact exchange, by the film's calculated ε∞, and HISS is a double range-separated hybrid. An even number of electrons was relaxed without spin, and then tested for a lower magnetic state in r²SCAN, but not in the hybrids. \"HSE06, relaxed\" has each structure converged again in HSE06. The search alone was at the k-point (½, ½, ½). A site is named by the metals about its O in the perfect film. A vacancy's site is the O's place that is left over when all O are matched to those by the least movement. The vacancy was relaxed at every O, and again with each near O halfway into it. Further starts came from a learned potential, which relaxed nine hard shakes at every O, and annealed the 16 lowest sites for 16 ps at up to 900 K. The neutral vacancy was relaxed at every O and about the lowest ionised forms, with metals drawn together, but had no anneal of its own, which may raise the level. A neutral form counts only if it keeps its electrons, though one that gives them to the conduction band may lie lower. A minimum or a hop wasn't kept if its atoms that move over 0.5 Å (16 or more, for a neutral form) form a chain across the cell, and so join their own images. A glass can relax for good when it's disturbed. So at low or limiting minima the defect was undone and the film relaxed, and any gain of over 0.05 eV was added back there, and at each minimum that is nearer to that film than to the first. That test can miss a gain, so a low site may still owe some of its depth to one. It can also find a gain that a form hadn't taken, which puts that form too high. A vacancy's O was put back in its own place and in other holes, 24 of them for the lowest sites. Hops between those minima were then tried in rounds, the likeliest to carry the flow first, by nudged elastic bands, and each saddle was converged and relaxed down both sides. It gets the lesser of their gains, and lies no lower than either. A converged elastic band also joins its own ends, at its top, and a low one that failed to was run longer, with twice the images. A band can step over a narrow saddle or a gain, or pass through a minimum or a hop that spans the cell, and so may join its ends too low. A minimum's chain across the cell was counted from the first film. But once the search had ended, up to two refused minima of charge +2 were tested further, if they lay over 0.05 eV under the lowest and had no chain as counted from a film that had relaxed for good. Each was kept if it stayed that low after more tests for a gain, and also after allowing for its change against plain vacancies in a cell four times as large. A gain that those tests found was also added back at any kept minimum that is nearer to its film than to every earlier one. The long-range barrier is the top of the lowest way that was found from a site to its own periodic image, over the cell's lowest site, without the zero-point energy. The diffusivity D is that of one defect in equilibrium on the whole periodic network, as the mean of three axes. The search aims at the lowest way in any direction, so D is often that of one channel, which repeats from cell to cell. Rates are from harmonic transition-state theory with quantum modes and no thermal expansion, times Skodje and Truhlar's tunnelling factor for a parabolic barrier. A prefactor is one saddle's rate divided by exp(−barrier/kT), so it includes the zero-point energy, which the barrier leaves out. Every method's rate has r²SCAN's prefactor, in which any other mode within 15 cm⁻¹ of zero counts as 15. The modes are the whole cell's, at the search's settings. A site's share of the time includes its vibrations' free energy, and a rate from the lowest site counts only for that site's share. Only the sites and saddles that matter most were converged at 540 eV, and have their own hybrids and modes. The rest keep the search's energies, moved as those moved on average, though a hybrid can reorder them by a few tenths of an eV. A linear fit of ours, of the hybrids' energies to interatomic distances, then picked any further minima of charge +2 that a hybrid might put under the lowest, and up to three of those were converged too. One was passed over if it lay in another relaxed film, or if its own or a neighbour's undoing showed a gain in r²SCAN, or by that fit one of over half its depth in a hybrid. No value is the fit's. It also picked saddles to converge, where their assumed heights made a hybrid's way across seem too low or too high. A step's free energy is never taken as lower than that of either end. Where unconverged minima more than halved D in that way, the weightiest were converged too. A missed hop would make D too low, and a missed deeper site too high. A real film also has rarer and deeper sites than one cell, and other defects that trap, so fewer defects should move more slowly there. A formation energy has the Fermi level at the same method's conduction edge, with the atoms at rest, counts O from ½O₂ and H from ½H₂, and has Kumagai and Oba's correction for a charge's images, as the mean over the cell's converged structures at that charge. The level is the Fermi level at which the lowest forms that were found at the two charges tie, wherever they lie in the cell. It's counted from that edge, so one in the gap is negative. D is the vacancy's, as the net flow of O that it carries, and not a tracer's. D at the edge is for the Fermi level at the conduction edge, if the ionised vacancy freely becomes the cell's lowest neutral one, which is assumed not to move. That one's hops would raise it, and a lower neutral form would lower it. It leaves out the charge +1, and the change in vibrations between those two. In, Ga and Zn count as bonded to O within 2.65, 2.35 and 2.5 Å, and to H within 2.45, 2.2 and 2.25. A bond to O is broken or made if it passes that by 0.15 Å on both sides.", "film's_making": "The film is modelled by 8 cubic, periodic and stoichiometric cells of 168 atoms, with no surface and no hydrogen of their own. A learned potential cooled each from a melt, at 270 K/ps from 1,900 to 700 K, at no pressure. r²SCAN relaxed the cells to zero pressure, though a cube keeps a shear stress of about 1 GPa, and aged them: it put a vacancy (neutral, and +2) or a proton at each O, or a hydride beside each metal atom, relaxed, undid that and relaxed again, and kept any form that was over 0.04 eV lower with no O–O or metal–metal bond. A wider search can still find lower ones. A sputtered or ALD film isn't made so, and its structure may differ.", "known_errors": "An ionised vacancy's change fills much of so small a cell, so one cell's figures are rough. In six cells of different compositions, r²SCAN's search went on with more starts at every O, about 65% more hops and a longer anneal at 1,000 K. That found a lower way across in three, by 0.10 to 0.32 eV, and moved the barrier by 0.13 eV (root mean square; 9%) and D at 300 °C by 0.9 of a decade. In 12 cells the lowest site and the two weightiest saddles were converged again in a cell eight times as large, in r²SCAN at the lower cutoff and with no new search. The heights of 19 saddles moved by 0.27 eV (root mean square; 19% of the mean barrier), and by up to 0.8, while 5 didn't converge. None of those cells was of lowered density. A minimum that is nearer to several relaxed films than to the first takes the greatest of their gains, which may be too much. At the search's own sites every method takes r²SCAN's gain, which the lowest has in about a third of the cells. Some of a site's depth in a hybrid may be a gain of the film's that r²SCAN lacks. The remaining tests were of single hops in such films. At the full cutoff and with opposite finite differences, 12 hops' r²SCAN prefactors moved by 0.08 of a decade (root mean square; 20%), but the harmonic approximation itself wasn't tested. At the same structures, 31 r²SCAN barriers differed in VASP by 0.05 eV (root mean square; 6%). Against the RPA at the same structures, 36 barriers of defects with H were on average 12% lower in r²SCAN, and 7 to 8% in HSE06 and DD-PBE0, while HISS's scattered by 12%. For 24 of bare vacancies, the root mean square difference was 5% in HSE06 and DD-PBE0, 10% in r²SCAN and 14% in HISS.", "lab_check": "We found no measured barrier or rate that is known to be this defect's, so these values are unchecked. Models of films' anneals and transistors' drift that were built on like calculations have missed their tests against measurements.", "cell": {"name": "cell 5", "atoms": "In24 Ga24 Zn24 O96", "side_Å": 12.91, "film's_density_g/cm³": 5.75, "defects_per_cm³": "5e+20"}, "search": "701 relaxations and 765 tried hops gave 694 minima and 370 saddles that were kept. Of those, 6 sites and 10 tops were converged at 540 eV and kept, which in r²SCAN at 300 °C have 64% of the defect's time and 92% of the resistance. The main ones are given.", "lowest_sites": [{"site": "O 88 (InGaZn)", "film's_change": {"furthest_move": "Ga by 1.09 Å", "move_over_0.5_Å": "1 Ga, 2 O and 1 In", "bonds_broken": "1 In–O and 1 Zn–O", "bonds_made": "2 In–O, 2 Ga–O and 1 Zn–O"}, "over_the_lowest_eV": {"r²SCAN": 0.0, "HSE06": 0.02, "DD-PBE0": 0.06, "HISS": 0.29, "HSE06, relaxed": 0.03}, "share_of_the_defect's_time_in_r²SCAN": {"100 °C": "74%", "400 °C": "50%"}, "notes": ["Here or in a minimum beside it the film itself has relaxed for good, for which 0.43 eV, from the search, was added to every method's energy."]}, {"site": "O 166 (InZn3)", "film's_change": {"furthest_move": "Ga by 1.06 Å", "move_over_0.5_Å": "1 Ga, 6 O and 2 Zn", "bonds_broken": "1 In–O, 3 Ga–O and 1 Zn–O", "bonds_made": "2 In–O, 3 Ga–O and 2 Zn–O"}, "over_the_lowest_eV": {"r²SCAN": 0.0, "HSE06": 0.09, "DD-PBE0": 0.16, "HISS": 0.41, "HSE06, relaxed": 0.13}, "share_of_the_defect's_time_in_r²SCAN": {"100 °C": "1%", "400 °C": "1%"}, "notes": ["Here or in a minimum beside it the film itself has relaxed for good, for which 0.13 eV, from the search, was added to every method's energy."]}, {"site": "O 149 (Ga2Zn)", "film's_change": {"furthest_move": "O by 1.11 Å", "move_over_0.5_Å": "3 O and 1 Ga", "bonds_broken": "3 Ga–O and 1 Zn–O", "bonds_made": "3 Ga–O and 1 Zn–O"}, "over_the_lowest_eV": {"r²SCAN": 0.1, "HSE06": 0.0, "DD-PBE0": 0.0, "HISS": 0.0, "HSE06, relaxed": 0.0}, "share_of_the_defect's_time_in_r²SCAN": {"100 °C": "0%", "400 °C": "0%"}, "notes": ["The fit picked this site."]}], "lowest_way_across_in_r²SCAN": {"steps": 16, "sites": "O 76 (InGa2), O 105 (In2Zn), O 83 (GaZn2), O 115 (InGaZn2), O 158 (In2GaZn), O 106 (In2Zn), O 88 (InGaZn), O 132 (InZn3), O 88 (InGaZn), O 102 (Ga2Zn), O 76 (InGa2)"}, "limiting_steps": [{"step": "the film rearranges about the defect", "top": "a saddle", "sites": ["Ga2Zn", "InGa2"], "O_moves_Å": 0.7, "film's_change": {"furthest_move": "Ga by 0.87 Å", "move_over_0.5_Å": "1 Ga and 1 O", "bonds_broken": "1 Ga–O", "bonds_made": "1 Ga–O"}, "moving_O's_metals": "Ga at 1.79 Å (4 O), Ga at 1.90 Å (5 O)", "atoms_within_3.5_Å_of_the_moving_O_xyz": "O 0.00 0.00 0.00; Ga -0.24 0.45 -1.72; Ga 0.44 -1.72 0.66; Ga -1.82 1.21 1.25; O -1.03 -1.41 1.93; O -0.08 2.23 -1.91; O 2.26 -2.00 -0.34; O -1.91 -0.27 -2.35; O -3.01 0.83 -0.04; O 1.50 -1.60 2.26; O -0.87 1.18 2.81; Zn 0.17 3.19 -0.21; O 0.75 -0.54 -3.08; O -0.28 -3.21 -0.39; Ga 0.08 -0.45 3.26; Ga -3.19 -0.67 -1.02; O -1.64 3.01 0.56", "imaginary_wavenumber_cm⁻¹": 70, "over_the_lowest_site_eV": {"HSE06": 0.98, "DD-PBE0": 1.02, "HISS": 1.2, "HSE06, relaxed": 1.0}, "prefactor_from_r²SCAN's_lowest_site_THz": {"100 °C": 0.15, "200 °C": 0.17, "300 °C": 0.18, "400 °C": 0.19}, "share_of_the_network's_resistance_in_r²SCAN": {"100 °C": "62%", "400 °C": "31%"}, "sets_the_barrier_in": ["r²SCAN"]}, {"step": "the film rearranges about the defect", "top": "a saddle", "sites": ["In2Zn", "Ga2Zn"], "O_moves_Å": 0.84, "film's_change": {"furthest_move": "Ga by 0.96 Å", "move_over_0.5_Å": "1 Ga and 2 O", "bonds_broken": "1 Ga–O", "bonds_made": "1 Ga–O"}, "moving_O's_metals": "Ga at 1.94 Å (5 O), In at 1.97 Å (4 O), In at 2.10 Å (5 O)", "atoms_within_3.5_Å_of_the_moving_O_xyz": "O 0.00 0.00 0.00; Ga -1.48 0.12 1.25; In -0.04 -0.22 -1.96; In 1.84 0.35 0.96; O 0.11 0.02 2.47; O -2.40 -1.38 0.28; O -2.28 1.79 0.70; O -1.45 1.34 -2.50; O 2.94 1.17 -0.66; O 0.20 -2.12 -2.58; O 1.80 2.34 1.59; O 1.25 0.88 -3.07; Ga -2.40 2.25 -1.05; Ga -1.49 -3.11 0.27", "imaginary_wavenumber_cm⁻¹": 98, "over_the_lowest_site_eV": {"r²SCAN": 0.95, "HSE06": 1.02, "DD-PBE0": 1.05, "HISS": 1.17, "HSE06, relaxed": 1.04}, "prefactor_from_r²SCAN's_lowest_site_THz": {"100 °C": 0.14, "200 °C": 0.16, "300 °C": 0.18, "400 °C": 0.19}, "share_of_the_network's_resistance_in_r²SCAN": {"100 °C": "29%", "400 °C": "25%"}}, {"step": "O moves into the vacancy", "top": "a saddle", "sites": ["GaZn2", "In2Zn"], "O_moves_Å": 1.88, "film's_change": {"furthest_move": "O by 1.88 Å", "move_over_0.5_Å": "2 O", "bonds_broken": "2 In–O and 1 Ga–O", "bonds_made": "2 Zn–O"}, "moving_O's_metals": "Ga at 1.79 Å (5 O), Zn at 1.98 Å (5 O)", "atoms_within_3.5_Å_of_the_moving_O_xyz": "O 0.00 0.00 0.00; Ga -1.76 0.04 0.35; Zn 0.66 -0.41 1.82; Zn -0.58 -2.23 -1.21; O 2.39 -0.71 0.98; O -1.41 0.02 2.36; O -2.12 -1.00 -1.52; O -0.08 0.86 -2.75; Zn 2.95 0.71 -0.11; Zn 2.21 -2.26 -0.09; In -0.31 2.59 -1.79; O 1.32 -2.33 -1.76; O -2.72 1.72 0.35; O -0.42 3.39 0.01; In 1.63 -0.51 -2.99", "imaginary_wavenumber_cm⁻¹": 111, "over_the_lowest_site_eV": {"r²SCAN": 0.75, "HSE06": 0.8, "DD-PBE0": 0.83, "HSE06, relaxed": 0.83}, "prefactor_from_r²SCAN's_lowest_site_THz": {"100 °C": 0.048, "200 °C": 0.058, "300 °C": 0.064, "400 °C": 0.068}, "share_of_the_network's_resistance_in_r²SCAN": {"100 °C": "2%", "400 °C": "14%"}}, {"step": "O moves into the vacancy", "top": "a saddle", "sites": ["GaZn2", "In2GaZn"], "O_moves_Å": 2.12, "film's_change": {"furthest_move": "O by 2.12 Å", "move_over_0.5_Å": "6 O, 2 Zn and 2 Ga", "bonds_broken": "2 In–O, 2 Ga–O and 3 Zn–O", "bonds_made": "2 In–O, 3 Ga–O and 5 Zn–O"}, "moving_O's_metals": "Ga at 1.79 Å (4 O), Zn at 1.99 Å (4 O), Zn at 2.08 Å (4 O)", "atoms_within_3.5_Å_of_the_moving_O_xyz": "O 0.00 0.00 0.00; Ga -0.61 -1.68 0.08; Zn 1.54 -0.08 -1.25; Zn 0.45 1.99 0.40; O 1.98 1.64 -0.61; O -1.52 2.13 0.65; O -0.94 -2.03 -1.73; Ga -2.08 1.74 -1.11; O 2.47 -1.65 -0.48; Zn -0.75 -0.47 -2.91; O 0.52 -2.93 0.93; In 2.16 -1.61 1.64; O -2.10 -2.50 0.78; O 1.22 -0.07 -3.17; O 1.01 -1.01 3.17; O -3.40 0.57 -0.52", "imaginary_wavenumber_cm⁻¹": 102, "over_the_lowest_site_eV": {"r²SCAN": 1.02}, "prefactor_from_r²SCAN's_lowest_site_THz": {"100 °C": 0.013, "200 °C": 0.019, "300 °C": 0.023, "400 °C": 0.026}, "share_of_the_network's_resistance_in_r²SCAN": {"100 °C": "0%", "400 °C": "0%"}, "sets_the_barrier_in": ["HSE06", "DD-PBE0", "HSE06, relaxed"], "notes": ["Here or in a minimum beside it the film itself has relaxed for good, for which 0.36 eV, from the search, was added to every method's energy."]}, {"step": "O moves into the vacancy", "top": "a saddle", "sites": ["InGaZn", "Ga3"], "O_moves_Å": 1.74, "film's_change": {"furthest_move": "O by 1.77 Å", "move_over_0.5_Å": "7 O and 2 Zn", "bonds_broken": "2 In–O, 1 Ga–O and 2 Zn–O", "bonds_made": "1 In–O, 2 Ga–O and 4 Zn–O"}, "moving_O's_metals": "Ga at 1.83 Å (5 O), Ga at 1.85 Å (4 O), Zn at 2.24 Å (4 O)", "atoms_within_3.5_Å_of_the_moving_O_xyz": "O 0.00 0.00 0.00; Ga -1.31 -0.86 -0.94; Ga -0.20 1.22 1.37; Zn 1.65 0.81 -1.28; Ga 1.21 -1.93 0.79; O 2.37 -0.78 -0.21; O -0.71 -2.65 -0.14; O 1.21 0.79 2.43; O -2.34 0.53 -1.59; O -2.00 1.22 1.77; Zn 2.74 0.68 1.24; O -0.19 3.03 0.91; O -0.89 -1.85 -2.45; O 2.41 2.17 0.05; O -3.04 -1.50 -0.24; O 1.06 1.38 -3.00; O 0.32 -2.57 2.33", "imaginary_wavenumber_cm⁻¹": 120, "over_the_lowest_site_eV": {"r²SCAN": 1.02, "HSE06": 0.81, "DD-PBE0": 0.82, "HISS": 1.0, "HSE06, relaxed": 0.86}, "prefactor_from_r²SCAN's_lowest_site_THz": {"100 °C": 0.028, "200 °C": 0.031, "300 °C": 0.033, "400 °C": 0.034}, "share_of_the_network's_resistance_in_r²SCAN": {"100 °C": "0%", "400 °C": "0%"}, "sets_the_barrier_in": ["HISS"], "notes": ["Here or in a minimum beside it the film itself has relaxed for good, for which 0.10 eV, from the search, was added to every method's energy."]}], "long-range_barrier_eV": {"HISS": 1.0}, "its_range_across_methods": {"eV": 0.08, "percent_of_their_mean": 9}, "that_barrier_plus_the_lowest_site's_formation_energy_eV": {"r²SCAN": 3.12}, "plainly_relaxed_vacancies_over_the_lowest_site_in_r²SCAN_eV": {"least": 0.07, "median": 0.99}, "level_(+2/0)_between_the_lowest_forms,_from_the_conduction_edge_eV": {"r²SCAN": 0.04, "HSE06": -0.21, "DD-PBE0": -0.61, "HISS": -0.5, "HSE06, relaxed": -0.24}, "diffusivity": {"100 °C": {"log10_of_D_in_cm²/s": {"r²SCAN": -15.2, "HSE06": -15.7, "DD-PBE0": -15.5, "HISS": -14.7, "HSE06, relaxed": -15.8}, "range_in_decades": 1.1, "log10_of_D_at_the_edge": {"r²SCAN": -15.2, "HSE06": -20.4, "DD-PBE0": -31.5, "HISS": -29.7, "HSE06, relaxed": -22.3}}, "200 °C": {"log10_of_D_in_cm²/s": {"r²SCAN": -12.6, "HSE06": -12.9, "DD-PBE0": -12.8, "HISS": -12.1, "HSE06, relaxed": -13.0}, "range_in_decades": 0.9, "log10_of_D_at_the_edge": {"r²SCAN": -12.6, "HSE06": -16.3, "DD-PBE0": -25.2, "HISS": -23.9, "HSE06, relaxed": -18.1}}, "300 °C": {"log10_of_D_in_cm²/s": {"HSE06": -11.2, "HSE06, relaxed": -11.2}, "range_in_decades": 0.8}, "400 °C": {"log10_of_D_in_cm²/s": {"r²SCAN": -9.8, "HSE06": -10.0, "DD-PBE0": -9.8, "HISS": -9.2, "HSE06, relaxed": -10.0}, "range_in_decades": 0.8, "log10_of_D_at_the_edge": {"r²SCAN": -9.9, "HSE06": -11.9, "DD-PBE0": -18.2, "HISS": -17.4, "HSE06, relaxed": -13.5}}}, "Arrhenius_fit_of_D": {"activation_energy_eV": {"r²SCAN": 0.9}, "log10_of_D0_in_cm²/s": {"r²SCAN": -3.1, "HSE06": -2.8, "DD-PBE0": -2.8, "HISS": -2.4, "HSE06, relaxed": -2.8}}, "notes": ["In the search, the defect was undone at 127 minima of charge +2, and gains of up to 1.34 eV were added back at 344 of all 694. Without that, r²SCAN's barrier in the search would be 1.87 eV and not 0.93.", "In the search's r²SCAN a refused minimum lay 0.87 eV (93% of the long-range barrier) under the lowest site, in a film that had relaxed for good, with the gain that was then known added back. It wasn't kept, as its own or a neighbouring minimum's test found a still lower film, though it may not have taken all that gain.", "In the search's r²SCAN a refused minimum lay 0.39 eV (42% of the long-range barrier) under the lowest site, in a film that had relaxed for good, with the gain that was then known added back. It wasn't kept, as its own or a neighbouring minimum's test found a still lower film, though it may not have taken all that gain.", "After those tests another refused minimum of that sort lay 0.42 eV (45% of the long-range barrier) under the lowest that is kept, in the search's r²SCAN. It didn't have the full tests, which most such minima fail.", "Of the minima that the fit picked, 3 were converged and kept; 6 were passed over for a likely gain of the film's, which wasn't added back.", "The closing checks raised the way's top by 0.14 eV in r²SCAN, and no other way was tried after that."], "run_times": ["rough r²SCAN relaxations of a search, in our DFT code, 595 runs (168 atoms): 34 to 2,150 s each on 4 vCPUs (AMD EPYC, Intel Xeon).", "rough r²SCAN searches for saddles, from guesses or nudged elastic bands, with their descents, in our DFT code, 437 runs (167 atoms): 88 to 6,757 s each on 4 vCPUs (AMD EPYC, Intel Xeon).", "rough r²SCAN nudged elastic bands with twice the images, and their saddles and descents, in our DFT code, 16 runs (167 atoms): 448 to 2,232 s each on 8 vCPUs (AMD EPYC, Intel Xeon).", "rough r²SCAN relaxations of a search, in our DFT code, 95 runs (168 atoms): 69 to 1,394 s each on 8 vCPUs (AMD EPYC, Intel Xeon).", "r²SCAN relaxation and single point, in our DFT code, 6 runs (167 atoms): 169 to 422 s each on 8 vCPUs (AMD EPYC, Intel Xeon).", "single points in HSE06, DD-PBE0, HISS, with the search for lower states, in our DFT code, 16 runs (167 atoms): 38 to 81 s each on one H100.", "HSE06 relaxation and single point, in our DFT code, 6 runs (167 atoms): 25 to 36 s each on one H100.", "the whole cell's rough r²SCAN force constants, by finite differences, in our DFT code, 16 runs (167 atoms): 129 to 205 s each on one H100.", "r²SCAN saddle search and single point, in our DFT code, 10 runs (167 atoms): 215 to 512 s each on 8 vCPUs (AMD EPYC, Intel Xeon).", "HSE06 saddle search and single point, in our DFT code, 10 runs (167 atoms): 29 to 36 s each on one H100.", "the molecule O₂ in each method, in our DFT code (2 atoms): 69 s on one H200."]}